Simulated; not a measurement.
{"material": "amorphous Si₄₉La₄₆Ti₅ oxide", "family": "silicate, aluminate and oxynitride glasses", "design": {"Al": 0, "Mg": 0, "Sr": 0, "La": 46, "Y": 0, "Sc": 0, "Ta": 0, "Ti": 5, "nitrogen": 0}, "nominal_atomic_percent": {"Si": 17.69, "La": 16.61, "Ti": 1.8, "O": 63.9}, "method": "One small cell of this glass, which a learned potential quenched from the melt. r²SCAN in the DFT code relaxed the atoms without spin, in a cell whose volume the potential had set, and HSE06 was run on the result. A gap lies between a cell's highest filled and lowest empty levels at Γ, so tail and defect states count. The formation energy is from the elements' crystals and O₂ and N₂ molecules, with no correction. The quench is many orders of magnitude faster than any real melt's, and the glass has no hydrogen or pores, so a deposited film may be denser or lighter. This composition may crystallise or unmix when it is really melted.", "check_against_measurements": "None of these values has been checked against measurements.", "atoms_in_the_cell": {"La": 14, "O": 51, "Si": 14, "Ti": 1}, "shows_crystalline_order": false, "formation_energy_ev_per_atom": -3.357, "r2scan_gap_ev": 3.941, "hse06_gap_ev": 5.212, "relaxation": {"converged": true, "steps": 15, "energy_change_ev": -0.258, "largest_force_left_ev_per_angstrom": 0.016}, "structure_from_the_learned_potential": {"cubic_cell_side_angstrom": 10.593, "positions_angstrom": {"La": [[10.501, 7.514, 4.137], [5.435, 9.719, 6.238], [0.041, 6.116, 0.575], [1.527, 1.422, 6.298], [6.419, 8.312, 2.48], [9.048, 0.871, 3.921], [7.012, 0.64, 10.53], [3.673, 8.915, 9.962], [2.244, 10.16, 3.165], [9.527, 8.769, 8.154], [0.885, 5.577, 7.472], [7.19, 4.432, 1.782], [2.86, 3.398, 3.215], [3.963, 5.027, 10.113]], "O": [[7.634, 7.564, 8.802], [3.24, 5.29, 7.787], [3.596, 5.555, 2.15], [4.186, 3.129, 1.035], [9.502, 1.148, 6.424], [10.49, 9.705, 4.149], [1.612, 9.984, 10.3], [0.928, 3.123, 7.808], [3.585, 8.751, 7.603], [5.115, 6.963, 9.619], [8.126, 2.128, 8.691], [1.453, 1.599, 4.103], [8.777, 4.798, 7.624], [0.081, 6.969, 9.034], [2.277, 1.384, 1.188], [9.099, 9.906, 10.235], [6.401, 4.092, 9.938], [10.564, 0.246, 1.579], [8.997, 3.139, 3.245], [7.111, 5.557, 5.722], [2.905, 2.414, 9.465], [9.144, 5.718, 2.801], [9.277, 7.068, 6.311], [0.389, 1.891, 10.075], [4.595, 0.656, 10.445], [6.219, 5.955, 3.298], [7.124, 6.744, 0.779], [6.45, 0.156, 4.128], [7.455, 10.435, 7.636], [1.564, 7.471, 6.142], [7.085, 2.08, 6.25], [4.174, 0.942, 2.935], [2.473, 7.011, 0.403], [6.631, 1.851, 2.061], [6.081, 7.925, 4.901], [0.793, 4.491, 3.064], [5.152, 3.773, 6.785], [4.509, 5.876, 5.441], [2.759, 3.884, 5.579], [9.996, 8.169, 1.618], [6.205, 9.04, 10.586], [2.949, 9.683, 5.333], [8.135, 10.017, 2.031], [5.465, 2.698, 4.323], [4.513, 1.252, 6.379], [1.149, 9.832, 7.266], [4.114, 8.324, 1.968], [1.417, 4.465, 9.987], [9.734, 4.843, 5.207], [8.993, 4.345, 0.005], [1.88, 7.577, 2.969]], "Si": [[1.0, 0.691, 0.372], [9.466, 9.604, 1.187], [5.954, 6.297, 4.842], [8.622, 5.595, 6.222], [6.608, 7.513, 10.016], [5.682, 1.352, 3.3], [3.869, 4.725, 6.408], [9.866, 4.453, 3.567], [1.351, 3.001, 9.344], [3.042, 7.052, 1.964], [3.617, 1.846, 0.277], [8.121, 1.291, 7.256], [2.28, 8.861, 6.597], [5.517, 2.434, 5.969]], "Ti": [[8.015, 3.973, 9.162]]}}, "structure_relaxed_by_dft": {"cubic_cell_side_angstrom": 10.593, "positions_angstrom": {"La": [[10.497, 7.498, 4.136], [5.387, 9.668, 6.237], [0.037, 6.16, 0.536], [2.025, 1.449, 6.389], [6.401, 8.291, 2.434], [9.012, 0.815, 4.105], [6.97, 0.634, 10.515], [3.674, 8.903, 9.943], [2.212, 10.178, 3.156], [9.598, 8.85, 8.127], [0.907, 5.57, 7.457], [7.215, 4.427, 1.813], [2.869, 3.419, 3.198], [3.963, 5.045, 10.089]], "O": [[7.7, 7.624, 8.832], [3.263, 5.338, 7.771], [3.578, 5.545, 2.103], [4.14, 3.13, 0.97], [9.152, 0.591, 6.603], [10.499, 9.693, 4.128], [1.568, 9.983, 10.182], [0.91, 3.078, 7.746], [3.584, 8.722, 7.572], [5.155, 6.963, 9.569], [8.134, 2.118, 8.752], [1.568, 1.578, 4.232], [8.777, 4.851, 7.656], [0.138, 7.017, 9.01], [2.258, 1.353, 1.144], [9.079, 9.941, 10.238], [6.426, 4.105, 9.954], [0.007, 0.209, 1.564], [8.987, 3.093, 3.366], [7.179, 5.499, 5.638], [2.854, 2.379, 9.406], [9.149, 5.655, 2.797], [9.266, 7.112, 6.31], [0.354, 1.89, 10.059], [4.547, 0.634, 10.416], [6.165, 5.973, 3.274], [7.105, 6.718, 0.767], [6.468, 0.22, 4.182], [6.941, 10.582, 7.929], [1.56, 7.473, 6.102], [7.106, 2.132, 6.296], [4.196, 0.948, 2.964], [2.494, 7.001, 0.336], [6.601, 1.896, 2.051], [6.27, 7.934, 4.896], [0.795, 4.444, 3.096], [5.191, 3.819, 6.811], [4.59, 5.983, 5.494], [2.866, 3.935, 5.561], [9.921, 8.158, 1.583], [6.195, 9.021, 0.031], [3.018, 9.657, 5.303], [8.139, 10.056, 2.069], [5.509, 2.748, 4.321], [4.528, 1.311, 6.342], [1.204, 9.882, 7.189], [4.077, 8.317, 1.945], [1.378, 4.472, 9.907], [9.8, 4.886, 5.235], [8.979, 4.335, 0.008], [1.813, 7.534, 2.868]], "Si": [[0.978, 0.66, 0.318], [9.444, 9.625, 1.192], [6.032, 6.326, 4.836], [8.653, 5.621, 6.238], [6.634, 7.518, 10.001], [5.699, 1.384, 3.311], [3.939, 4.798, 6.412], [9.867, 4.416, 3.605], [1.3, 2.983, 9.294], [3.022, 7.043, 1.913], [3.575, 1.835, 0.226], [7.894, 1.2, 7.395], [2.286, 8.852, 6.557], [5.556, 2.494, 5.959]], "Ti": [[8.013, 3.982, 9.17]]}}, "run_times": ["a learned potential's quench at 7 K/ps in LAMMPS, 4 melts to a run, 4 runs (399 atoms): 2,380 to 4,492 s each on 4 vCPUs (AMD EPYC, Intel Xeon).", "a learned potential's quench of 6 small cells in LAMMPS (80 atoms): 350 s on 4 vCPUs (AMD EPYC).", "r²SCAN relaxation, 6 runs (78 to 83 atoms): 44 to 165 s each on 16 vCPUs (AMD EPYC, Intel Xeon).", "r²SCAN single point, 6 runs (78 to 83 atoms): 12 to 18 s each on 16 vCPUs (Intel Xeon).", "HSE06 single point, 6 runs (78 to 83 atoms): 20 to 47 s each on 16 vCPUs (AMD EPYC, Intel Xeon)."]}